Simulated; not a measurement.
{"property": "nucleation of a metal on a surface: a small cluster, flat against heaped", "metal": "Pt", "atoms": 3, "substrate": "bare ZrN(100)", "series": ["Pt clusters on bare ZrN(100), by the number of atoms", "Clusters of 3 atoms on bare ZrN(100), by the metal", "Clusters of 3 Pt atoms, by the substrate"], "slab": "The slab was cut from the bulk crystal, with 4 atomic layers. The lowest 2 are held at the bulk's places. Its cell has 104 atoms. ", "method": "Plane-wave PAW DFT, with a dipole correction, a 3×3 k-mesh and 0.15 eV of Gaussian smearing, from which the energies are extrapolated to none. r²SCAN+rVV10 (cutoff 570 eV) chose the structures. RPBE (510 eV) and PBEsol (510 eV) relaxed those again wherever they give a value, with no wider search. All are on r²SCAN+rVV10's lattice. In the DFT code each final energy had a search for lower electronic states with collinear spins, which doesn't try every magnetic order. There is no spin–orbit, zero-point or thermal term, and no vibrations were calculated. The free atom is in each method's lowest state, which needn't be the real atom's.", "search": "The learned potentials PET-MAD-S v1.6.0 and PET-OMat-S v1.0.0 (with D3) and a third one relaxed 370 random, grown and altered starts, and any that split or came within 4.3 Å of its periodic image was dropped. r²SCAN+rVV10 at 450 eV on a 2×2 k-mesh shifted off Γ began to relax 14 of their low structures, and went on with 4, of which 2 had the full settings. A potential also chose some of the relaxations' steps, but every structure here ends on DFT's own forces (at most 0.06 eV/Å, or 0.08 in the other relaxed methods).", "definitions": "A cluster is heaped if an atom sits on top of others, or stands over 1.2 Å above one and clearly further from the slab, so an upright one counts. Any other is called flat, and can be tilted, puckered or even three-dimensional. Either may be a saddle. One under which a bond of the slab has parted counts apart, as reacted. Reactions, alloying and defects weren't searched for. But for their difference, the energies are of the lower of flat and heaped, and a positive binding is a gain.", "known_errors": "This method missed our own marks against measurements. In r²SCAN+rVV10, dimers' binding on metals had a median error of 47% (0.09 eV; always guessing the measured median gives 34%), too strong in 6 of 14, with the right sign in 10 of 11 changes over 0.1 eV. Lone atoms' binding, nearly all on metals, had a median error of 26% (0.53 eV; always guessing the measured median gives 15%), too strong in 21 of 26, with the right sign in 48 of 62 changes over 0.1 eV. Whether the flat cluster of six is the lower gave the observed wetting in 50 of 59 pairs, and wrongly said 'wets' in 9 and 'does not wet' in 0, while guessing that metals alone are wetted gets 50. No nitride, silica or passivated face was among these. A search of twice the effort from another seed, on 25 random pairs of this sort, ended over 0.1 eV lower for 8 of 129 structures and as much higher for 1 (by at most 1.2 eV, or 11% of that one's binding against free atoms). It found 6 forms that the first hadn't, and missed 3. With a denser mesh (and a metal one layer thicker) or a wider sheet, the binding per atom of 12 clusters of four against free atoms moved by at most 0.09 eV (2%). Heaped less flat moved by at most 0.11 eV (10% of its mean size), but for one case whose new search missed the lowest heap, by 2.0 eV.", "doubts": ["Some of these results are doubtful; see the notes after them."], "energies_eV": {"heaped less flat, for the whole cluster (positive if flat is lower)": {"r²SCAN+rVV10": 0.44, "RPBE": 0.35, "PBEsol": -0.29}, "binding per atom, against lone adatoms": {"r²SCAN+rVV10": 0.31, "RPBE": 0.22, "PBEsol": 0.49}, "binding of the last atom, against a lone adatom": {"r²SCAN+rVV10": 0.7, "RPBE": 0.6, "PBEsol": 1.16}, "energy per atom over the bulk metal": {"r²SCAN+rVV10": 0.49, "RPBE": 0.24, "PBEsol": 0.73}, "binding per atom, against free atoms": {"r²SCAN+rVV10": 5.62, "RPBE": 4.59, "PBEsol": 5.68}}, "agreement_on_the_sign": {"heaped less flat, for the whole cluster (positive if flat is lower)": "the methods disagree", "binding per atom, against lone adatoms": "all 3 methods agree"}, "structures_in_r²SCAN+rVV10": {"surface_cell_ang": [[11.67, 0.0], [0.0, 11.67]], "flat": {"shape": "a line", "raised_atoms": 0, "distances_between_neighbours_ang": [2.59, 2.59], "each_atom's_nearest_in_the_slab_ang": ["N 2.73, Zr 2.74, Zr 2.75", "Zr 2.70, Zr 2.70, N 3.00, N 3.00", "N 2.73, Zr 2.74, Zr 2.75"], "heights_over_the_clean_slab's_highest_atom_but_H_ang": [2.21, 2.22, 2.21], "largest_move_of_a_slab_atom_but_H_ang": 0.32, "bader_charge_e": -2.26, "atoms'_Hirshfeld_moments_muB": [0.0, 0.0, 0.0], "moment_of_the_cell_muB": 0.0, "work_function_eV": 3.66, "binding_within_the_cluster_lifted_off_and_frozen_eV": 5.6, "binding_of_that_frozen_cluster_to_the_slab_eV": 11.26, "distance_to_its_periodic_image_ang": 7.9, "atoms_from_its_middle_ang": ["Pt -1.44 -2.16 0.00", "Pt 0.00 0.00 0.00", "Pt 1.44 2.16 0.00"], "nearest_slab_atoms_ang": ["Zr -1.31 0.87 -2.19", "Zr 1.31 -0.87 -2.19", "N -0.88 -1.32 -2.54", "N 0.88 1.32 -2.54", "Zr 0.47 3.54 -2.16", "Zr -0.47 -3.54 -2.16", "Zr -3.10 -1.80 -2.16", "Zr 3.10 1.80 -2.16", "N -2.72 -4.09 -2.29", "N 2.72 4.09 -2.29"]}, "heaped": {"shape": "planar", "raised_atoms": 1, "distances_between_neighbours_ang": [2.48, 2.48, 2.77], "each_atom's_nearest_in_the_slab_ang": ["Zr 4.22", "N 2.04", "N 2.04"], "heights_over_the_clean_slab's_highest_atom_but_H_ang": [3.83, 1.77, 1.77], "largest_move_of_a_slab_atom_but_H_ang": 0.26, "bader_charge_e": -1.47, "atoms'_Hirshfeld_moments_muB": [0.0, 0.0, 0.0], "moment_of_the_cell_muB": 0.0, "work_function_eV": 3.41, "binding_within_the_cluster_lifted_off_and_frozen_eV": 6.99, "binding_of_that_frozen_cluster_to_the_slab_eV": 9.44, "distance_to_its_periodic_image_ang": 9.5, "atoms_from_its_middle_ang": ["Pt 0.00 0.00 1.37", "Pt -1.15 0.77 -0.69", "Pt 1.15 -0.77 -0.69"], "nearest_slab_atoms_ang": ["N -1.40 0.93 -2.71", "N 1.40 -0.93 -2.71", "Zr 0.94 1.41 -2.49", "Zr -0.94 -1.41 -2.49", "Zr -1.81 3.16 -2.52", "Zr 1.81 -3.17 -2.52", "Zr 3.62 -0.46 -2.52", "Zr -3.62 0.45 -2.52"]}}, "lone_adatom": {"binding_against_the_free_atom_eV": {"r²SCAN+rVV10": 5.31, "RPBE": 4.38, "PBEsol": 5.2}, "in_r²SCAN+rVV10": {"each_atom's_nearest_in_the_slab_ang": ["Zr 2.62, Zr 2.63, N 2.94, N 2.94"], "heights_over_the_clean_slab's_highest_atom_but_H_ang": [2.18], "largest_move_of_a_slab_atom_but_H_ang": 0.23, "bader_charge_e": -1.06, "atoms'_Hirshfeld_moments_muB": [0.0], "moment_of_the_cell_muB": 0.0, "work_function_eV": 2.98}}, "free_atom's_unpaired_electrons": {"r²SCAN+rVV10": 2.0, "RPBE": 2.0, "PBEsol": 2.0}, "bulk_metal_cohesive_energy_eV": {"r²SCAN+rVV10": 6.11, "RPBE": 4.83, "PBEsol": 6.41}, "clean_slab_in_r²SCAN+rVV10": {"work_function_eV": 2.29}, "other_runs": "Those of the lone adatom, the clean slab and the other references are in this pair's record of two atoms, and each smaller cluster's in its own.", "notes_on_the_results": {"doubts": ["The program questioned the state or energy of the heaped cluster of 2 in r²SCAN+rVV10 (density_in_vacuum), the heaped cluster of 2 in RPBE (density_in_vacuum), the heaped cluster in r²SCAN+rVV10 (density_in_vacuum), the heaped cluster in RPBE (density_in_vacuum) and the free atom in PBEsol (fractionally_occupied_shell)."]}, "run_times": ["relaxations with a learned potential, and not DFT, 4 runs (107 atoms): 1 to 9 s each on one shared H100.", "search for a cluster's structures on the learned potential PET-MAD-S v1.6.0 (107 atoms): 527 s on 8 vCPUs (AMD EPYC).", "search for a cluster's structures on the learned potential PET-OMat-S v1.0.0 (107 atoms): 454 s on 8 vCPUs (AMD EPYC).", "r²SCAN+rVV10 points of a first look at a cluster, in the DFT code, 8 runs (107 atoms): 120 to 385 s each on 8 vCPUs (AMD EPYC, AMD EPYC 9755, Intel Xeon).", "r²SCAN+rVV10 points of a first look at a cluster (first steps chosen on PET-MAD-S v1.6.0, corrected to them), in the DFT code, 4 runs (107 atoms): 126 to 361 s each on 8 vCPUs (AMD EPYC, AMD EPYC 9755, Intel Xeon).", "r²SCAN+rVV10 points of a first look at a cluster (first steps chosen on PET-OMat-S v1.0.0, corrected to them), in the DFT code, 2 runs (107 atoms): 106 to 214 s each on 8 vCPUs (AMD EPYC, AMD EPYC 9755).", "r²SCAN+rVV10 points that relax a cluster, with the search for lower states (first steps chosen on PET-OMat-S v1.0.0, corrected to them), in the DFT code (107 atoms): 2,007 s on 32 vCPUs (AMD EPYC 9755).", "r²SCAN+rVV10 points that relax a cluster, with the search for lower states, in the DFT code (107 atoms): 1,595 s on 32 vCPUs (AMD EPYC 9755).", "RPBE points that relax a cluster, with the search for lower states (first steps chosen on PET-OMat-S v1.0.0, corrected to them), in the DFT code (107 atoms): 409 s on 32 vCPUs (Intel Xeon).", "PBEsol points that relax a cluster, with the search for lower states (first steps chosen on PET-OMat-S v1.0.0, corrected to them), in the DFT code (107 atoms): 561 s on 32 vCPUs (AMD EPYC 9755).", "r²SCAN+rVV10 single points of a cluster lifted off its slab, with the search for lower states, in the DFT code, 2 runs (3 atoms): 137 to 394 s each on 8 vCPUs (AMD EPYC, Intel Xeon).", "RPBE points that relax a cluster, with the search for lower states, in the DFT code (107 atoms): 503 s on 32 vCPUs (AMD EPYC 9755).", "PBEsol points that relax a cluster, with the search for lower states, in the DFT code (107 atoms): 609 s on 32 vCPUs (AMD EPYC 9755)."]}